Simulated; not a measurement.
{"material": "amorphous Si₅₄Sr₃₁Ti₈Ta₇ oxide", "family": "silicate, aluminate and oxynitride glasses", "design": {"Al": 0, "Mg": 0, "Sr": 31, "La": 0, "Y": 0, "Sc": 0, "Ta": 7, "Ti": 8, "nitrogen": 0}, "nominal_atomic_percent": {"Si": 19.82, "Sr": 11.38, "Ti": 2.94, "Ta": 2.57, "O": 63.3}, "method": "One small cell of this glass, which a learned potential quenched from the melt. r²SCAN in the DFT code relaxed the atoms without spin, in a cell whose volume the potential had set, and HSE06 was run on the result. A gap lies between a cell's highest filled and lowest empty levels at Γ, so tail and defect states count. The formation energy is from the elements' crystals and O₂ and N₂ molecules, with no correction. The quench is many orders of magnitude faster than any real melt's, and the glass has no hydrogen or pores, so a deposited film may be denser or lighter. This composition may crystallise or unmix when it is really melted.", "check_against_measurements": "None of these values has been checked against measurements.", "atoms_in_the_cell": {"O": 50, "Si": 15, "Sr": 9, "Ta": 2, "Ti": 3}, "shows_crystalline_order": false, "formation_energy_ev_per_atom": -3.082, "r2scan_gap_ev": 3.089, "hse06_gap_ev": 4.403, "relaxation": {"converged": true, "steps": 7, "energy_change_ev": -0.195, "largest_force_left_ev_per_angstrom": 0.06}, "structure_from_the_learned_potential": {"cubic_cell_side_angstrom": 10.534, "positions_angstrom": {"O": [[2.672, 9.056, 6.807], [10.038, 3.304, 1.812], [2.767, 2.356, 0.582], [4.336, 6.194, 7.549], [8.656, 9.12, 9.714], [9.748, 0.884, 0.257], [1.04, 6.274, 5.983], [6.807, 5.283, 7.532], [8.585, 0.862, 8.607], [10.139, 1.871, 4.131], [2.598, 7.528, 2.191], [8.683, 2.951, 7.074], [3.809, 3.266, 9.129], [6.618, 4.633, 3.238], [1.155, 4.104, 9.545], [9.978, 7.357, 4.232], [1.102, 0.939, 2.11], [5.922, 9.294, 9.06], [9.088, 0.509, 6.094], [10.35, 4.74, 4.093], [7.633, 7.754, 7.607], [6.649, 1.273, 6.713], [6.11, 2.355, 9.199], [7.712, 4.496, 0.703], [5.119, 6.614, 2.566], [4.295, 8.901, 3.61], [9.237, 5.784, 8.641], [7.532, 2.355, 2.469], [0.928, 7.353, 10.521], [4.664, 8.591, 0.868], [1.27, 0.863, 6.094], [3.646, 1.471, 2.999], [7.195, 9.131, 4.641], [0.891, 5.591, 1.866], [0.421, 10.025, 8.668], [3.882, 1.096, 7.153], [8.696, 0.003, 2.658], [8.852, 5.807, 6.001], [10.517, 9.775, 4.426], [3.106, 5.912, 0.164], [5.729, 6.089, 5.25], [5.047, 3.722, 6.5], [5.425, 3.447, 1.2], [7.009, 7.153, 10.097], [1.836, 3.324, 2.915], [5.128, 0.513, 0.426], [3.37, 9.94, 9.324], [8.226, 7.9, 2.266], [1.741, 1.727, 8.714], [3.976, 4.646, 4.026]], "Si": [[10.444, 0.673, 5.192], [4.72, 9.665, 10.161], [8.206, 6.161, 7.495], [7.311, 8.363, 9.148], [5.272, 5.472, 3.744], [8.242, 1.421, 7.131], [4.192, 7.946, 2.321], [6.937, 3.723, 1.86], [2.235, 2.955, 9.599], [5.373, 5.332, 6.699], [1.914, 6.584, 0.977], [2.371, 1.927, 2.163], [10.245, 6.065, 5.135], [9.598, 10.45, 9.483], [0.513, 4.24, 2.661]], "Sr": [[9.251, 3.384, 9.546], [5.343, 5.555, 10.092], [5.348, 8.669, 6.205], [1.762, 6.316, 8.391], [8.285, 3.462, 4.76], [1.877, 8.304, 4.607], [9.167, 6.622, 0.535], [5.938, 0.287, 2.855], [3.02, 2.768, 5.069]], "Ta": [[2.152, 10.525, 7.837], [8.747, 8.882, 3.684]], "Ti": [[9.816, 1.386, 2.126], [4.826, 2.295, 10.494], [5.252, 2.183, 7.553]]}}, "structure_relaxed_by_dft": {"cubic_cell_side_angstrom": 10.534, "positions_angstrom": {"O": [[2.69, 9.113, 6.788], [10.041, 3.315, 1.831], [2.794, 2.389, 0.622], [4.41, 6.26, 7.518], [8.638, 9.107, 9.686], [9.744, 0.837, 0.248], [1.068, 6.277, 5.985], [6.847, 5.265, 7.506], [8.591, 0.878, 8.585], [10.17, 1.875, 4.139], [2.598, 7.514, 2.219], [8.626, 2.961, 7.067], [3.811, 3.25, 9.143], [6.653, 4.626, 3.186], [1.18, 4.128, 9.543], [9.996, 7.366, 4.208], [1.094, 0.954, 2.094], [5.913, 9.267, 9.078], [9.03, 0.536, 6.049], [10.387, 4.751, 4.111], [7.615, 7.748, 7.606], [6.605, 1.262, 6.735], [6.051, 2.285, 9.204], [7.726, 4.461, 0.658], [5.121, 6.599, 2.552], [4.324, 8.883, 3.606], [9.273, 5.809, 8.628], [7.59, 2.336, 2.47], [0.894, 7.369, 0.034], [4.628, 8.562, 0.859], [1.197, 0.891, 6.179], [3.624, 1.452, 3.043], [7.188, 9.153, 4.617], [0.907, 5.581, 1.869], [0.392, 10.0, 8.623], [3.802, 1.184, 7.141], [8.719, 0.022, 2.7], [8.88, 5.839, 5.99], [0.008, 9.791, 4.448], [3.096, 5.953, 0.14], [5.76, 6.066, 5.215], [5.004, 3.757, 6.518], [5.463, 3.376, 1.199], [7.007, 7.12, 10.1], [1.842, 3.327, 2.942], [5.104, 0.472, 0.448], [3.353, 9.913, 9.311], [8.228, 7.979, 2.263], [1.735, 1.693, 8.824], [4.024, 4.594, 3.981]], "Si": [[10.427, 0.678, 5.203], [4.692, 9.637, 10.158], [8.231, 6.163, 7.488], [7.295, 8.331, 9.153], [5.299, 5.445, 3.706], [8.207, 1.429, 7.116], [4.189, 7.923, 2.323], [6.984, 3.689, 1.834], [2.242, 2.968, 9.632], [5.416, 5.352, 6.686], [1.91, 6.595, 0.986], [2.371, 1.939, 2.192], [10.276, 6.088, 5.136], [9.573, 10.439, 9.461], [0.528, 4.243, 2.67]], "Sr": [[9.311, 3.396, 9.478], [5.316, 5.536, 10.066], [5.366, 8.588, 6.161], [1.705, 6.382, 8.441], [8.34, 3.471, 4.741], [1.877, 8.322, 4.589], [9.155, 6.61, 0.572], [5.953, 0.255, 2.878], [2.963, 2.851, 5.111]], "Ta": [[2.107, 0.019, 7.824], [8.761, 8.89, 3.701]], "Ti": [[9.81, 1.376, 2.115], [4.803, 2.246, 10.526], [5.205, 2.207, 7.555]]}}, "run_times": ["a learned potential's quench at 7 K/ps in LAMMPS, 4 melts to a run, 4 runs (398 to 400 atoms): 2,957 to 3,375 s each on 4 vCPUs (AMD EPYC).", "a learned potential's quench of 6 small cells in LAMMPS (79 atoms): 182 s on 4 vCPUs (AMD EPYC).", "r²SCAN relaxation, 6 runs (79 to 82 atoms): 48 to 111 s each on 16 vCPUs (AMD EPYC, Intel Xeon).", "r²SCAN single point, 6 runs (79 to 82 atoms): 6 to 14 s each on 16 vCPUs (AMD EPYC, Intel Xeon).", "HSE06 single point, 6 runs (79 to 82 atoms): 13 to 31 s each on 16 vCPUs (AMD EPYC, Intel Xeon)."]}